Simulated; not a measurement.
{"series": "Adsorption of the hydrides of C, N, O and F on amorphous SiO₂ with 4.1 Si–CH₃ per nm², beyond DFT", "what_changes": "the element", "about": "These values are gathered from the members' own records, and the series may have further members that aren't given here. A pair of members is compared in the methods that have both. The methods disagree on it if two put it in opposite orders, each by more than any stated margin, and it's otherwise too close to tell if one is within that margin. Signs are counted likewise. A percentage is null where the mean size is within the margin. Agreement between methods doesn't show that they're right.", "quantities": [{"quantity": "adsorption energy, in eV", "methods_and_checks": ["Plane-wave PAW DFT, with one adsorbate in a periodic slab's cell. A learned potential proposed the poses, r²SCAN+rVV10 relaxed the best, and the other functionals took its lowest structure, which they relaxed again on metals and left as it was elsewhere, so another form may be lower in them. Each value is for the lowest structure found in which the adsorbate stays whole, counted from the clean slab and the free adsorbate, and is negative for binding. A member that reacted in every start, or in effect in its lowest structure, is missing. Reactions weren't searched for and no barrier was calculated, so a member with no remark on a lower product may be only metastable too. Members can also differ in their cell, as each one's coverage shows, and unlike surfaces in their slab's thickness and in how fully they're ended. The methods beyond DFT are single points on r²SCAN+rVV10's structures. The RPA takes the whole slab and PBEsol's orbitals, and rSE adds renormalised single excitations. A CCSD(T)-corrected value is RPA+rSE's on the slab, or failing that r²SCAN+rVV10's, plus CCSD(T)'s difference from it on a capped cluster."], "members": [{"member": "NH3", "note": "0.7 per nm²; hydrogen-bonded, reaching below the outermost atoms; in r²SCAN+rVV10 its class is unchecked against measurements; in CCSD(T) its class is unchecked against measurements", "CCSD(T)-corrected": -0.33, "RPA+rSE": -0.35, "RPA": -0.27, "r²SCAN+rVV10": -0.37, "rev-vdW-DF2": -0.36, "RPBE-D3": -0.37, "HSE06-D3": -0.4, "ωB97M-V": -0.38}, {"member": "H2O", "note": "0.7 per nm²; hydrogen-bonded, reaching below the outermost atoms; in r²SCAN+rVV10 its class is unchecked against measurements; in CCSD(T) its class is unchecked against measurements", "CCSD(T)-corrected": -0.36, "RPA+rSE": -0.39, "RPA": -0.3, "r²SCAN+rVV10": -0.43, "rev-vdW-DF2": -0.39, "RPBE-D3": -0.37, "HSE06-D3": -0.41, "ωB97M-V": -0.41}, {"member": "HF", "note": "0.7 per nm²; hydrogen-bonded, reaching below the outermost atoms; in r²SCAN+rVV10 its class is unchecked against measurements; in CCSD(T) its class is unchecked against measurements", "CCSD(T)-corrected": -0.38, "RPA+rSE": -0.42, "RPA": -0.31, "r²SCAN+rVV10": -0.48, "rev-vdW-DF2": -0.4, "RPBE-D3": -0.34, "HSE06-D3": -0.39, "ωB97M-V": -0.42}], "agreement": {"margin": 0.05, "all methods": {"on_each_member's_sign": {"agree": 3, "disagree": 0}, "on_each_pair's_order": {"agree": 0, "disagree": 0, "too_close_to_tell": 3}}, "RPA+rSE against CCSD(T)-corrected": {"on_each_member's_sign": {"agree": 3, "disagree": 0}, "on_each_pair's_order": {"agree": 0, "disagree": 0, "too_close_to_tell": 3}, "mean_difference": -0.03, "mean_absolute_difference_as_percent_of_the_mean_size": 8.4, "mean_absolute_difference_in_changes_between_members_as_percent_of_their_mean_size": null}, "RPA against CCSD(T)-corrected": {"on_each_member's_sign": {"agree": 3, "disagree": 0}, "on_each_pair's_order": {"agree": 0, "disagree": 0, "too_close_to_tell": 3}, "mean_difference": 0.0633, "mean_absolute_difference_as_percent_of_the_mean_size": 17.8, "mean_absolute_difference_in_changes_between_members_as_percent_of_their_mean_size": null}, "r²SCAN+rVV10 against CCSD(T)-corrected": {"on_each_member's_sign": {"agree": 3, "disagree": 0}, "on_each_pair's_order": {"agree": 0, "disagree": 0, "too_close_to_tell": 3}, "mean_difference": -0.07, "mean_absolute_difference_as_percent_of_the_mean_size": 19.6, "mean_absolute_difference_in_changes_between_members_as_percent_of_their_mean_size": null}, "rev-vdW-DF2 against CCSD(T)-corrected": {"on_each_member's_sign": {"agree": 3, "disagree": 0}, "on_each_pair's_order": {"agree": 0, "disagree": 0, "too_close_to_tell": 3}, "mean_difference": -0.0267, "mean_absolute_difference_as_percent_of_the_mean_size": 7.5, "mean_absolute_difference_in_changes_between_members_as_percent_of_their_mean_size": null}, "RPBE-D3 against CCSD(T)-corrected": {"on_each_member's_sign": {"agree": 3, "disagree": 0}, "on_each_pair's_order": {"agree": 0, "disagree": 0, "too_close_to_tell": 3}, "mean_difference": -0.00333, "mean_absolute_difference_as_percent_of_the_mean_size": 8.4, "mean_absolute_difference_in_changes_between_members_as_percent_of_their_mean_size": null}, "HSE06-D3 against CCSD(T)-corrected": {"on_each_member's_sign": {"agree": 3, "disagree": 0}, "on_each_pair's_order": {"agree": 0, "disagree": 0, "too_close_to_tell": 3}, "mean_difference": -0.0433, "mean_absolute_difference_as_percent_of_the_mean_size": 12.1, "mean_absolute_difference_in_changes_between_members_as_percent_of_their_mean_size": null}, "ωB97M-V against CCSD(T)-corrected": {"on_each_member's_sign": {"agree": 3, "disagree": 0}, "on_each_pair's_order": {"agree": 0, "disagree": 0, "too_close_to_tell": 3}, "mean_difference": -0.0467, "mean_absolute_difference_as_percent_of_the_mean_size": 13.1, "mean_absolute_difference_in_changes_between_members_as_percent_of_their_mean_size": null}}}]}